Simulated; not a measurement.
{"formula": "TlS2AtO8", "space_group": "C2/m", "property": "effective masses", "method": {"name": "r²SCAN without spin–orbit coupling or phonons, as the bare bands' conductivity masses, averaged over each edge's carriers at 300 K", "program": "The DFT code and BoltzTraP2 26.3.1"}, "notes": ["A carrier's mass is the harmonic mean over directions.", "The distance to the next band is the least at one k-point, among the states within 0.1 eV of the edge.", "Spin–orbit coupling on its heavy atoms can change the masses markedly.", "Values are capped at 50 mₑ. A heavier mass is only rough, and the interpolation's noise can make it far too light.", "Coordinates of k are in the reciprocal axes of the conventional cell.", "The remaining notes are on the crystal's structure and ground state.", "Nearly all the compounds of At from which the hull is built are copies of like elements' compounds, so a missing competing phase is likelier than usual.", "Spin–orbit coupling, left out unless a result names it, is strong in At. In our r²SCAN tests it raised four astatides' formation energies by 0.2 eV per At atom, lowered KAtF₄'s by as much, and narrowed the astatides' gaps by up to 0.9 eV.", "The gap in r²SCAN is typically 20 to 30% too narrow, by our tests."], "caution": "Some of these results are doubtful; see the notes after them.", "structure": {"cell": {"a": 10.304, "b": 5.31, "c": 8.848, "beta": 118.84}, "sites": [["Tl", "2a", 0, 0, 0], ["S", "4i", 0.408, 0, 0.2363], ["At", "2c", 0, 0, 0.5], ["O", "4i", 0.2937, 0, 0.2862], ["O", "4i", 0.3624, 0, 0.0543], ["O", "8j", 0.012, 0.2737, 0.3182]], "relaxed_in": "r²SCAN", "starting_structure": "a guess, made by putting other elements into another crystal's structure, with its cell estimated from like compounds, by learned potentials and a fit to DFT's volumes"}, "values": {"electron_mass_mₑ": 2.0, "electron_masses_by_direction_mₑ": {"along b": 0.79, "at 8° from c": 5.0, "at 8° from the normal to the bc plane": "over 50"}, "electron_density_of_states_mass_mₑ": 6.9, "effective_density_of_conduction_states_at_300_K_per_cm3": 4.5e+20, "conduction_bottom_at": "zone-boundary point k = (0.5, 0.5, 0)", "distance_to_the_next_conduction_band_eV": 0.48, "hole_mass_mₑ": 6.3, "hole_masses_by_direction_mₑ": {"along b": 2.6, "at 7° from c": 14, "at 7° from the normal to the bc plane": "over 50"}, "hole_density_of_states_mass_mₑ": 11, "effective_density_of_valence_states_at_300_K_per_cm3": 9.6e+20, "valence_top_at": "near k = (0.11, 0.5, −0.48)", "distance_to_the_next_valence_band_eV": 0.29}, "ground_state": {"method": "r²SCAN", "program": "dft", "energy_above_hull_meV_per_atom": 0, "magnetic_order": "none"}, "notes_on_the_results": {"notes": ["Electrons, whose edge lies at the zone-boundary point k = (0.5, 0.5, 0): 0.79 mₑ along b, 5.04 at 8° from c and 54 at 8° from the normal to the bc plane, with a harmonic mean of 2.03. Their density-of-states mass, with all bands and valleys, is 6.90 mₑ. At the edge's own wavevector, the next band lies 1.57 eV higher. Among the states within 0.1 eV of the edge, that vertical distance falls to about 0.48 eV.", "Holes, whose edge lies at a point near k = (0.11, 0.5, −0.48): 2.58 mₑ along b, 14.3 at 7° from c and 57 at 7° from the normal to the bc plane, with a harmonic mean of 6.31. Their density-of-states mass, with all bands and valleys, is 11.4 mₑ. At the edge's own wavevector, the next band lies 0.52 eV lower. Among the states within 0.1 eV of the edge, that vertical distance falls to about 0.29 eV."], "on_the_method": {"known_error": "We have no test on bands as narrow as its holes', whose masses depend strongly on the functional, and whose real carriers often hop as small polarons, while in our tests the electrons' masses of 12 semiconductors were 8% off HSE06's."}}, "run_times": {"this_property": ["r²SCAN single point with band energies, 2 runs (12 atoms, 48 k-points): 15 s (bands at 1 k-point) and 31 s (bands at 72 k-points) on 4 vCPUs (Intel Xeon).", "r²SCAN single point with band energies, 4 runs (12 atoms, 48 k-points): from 7 s (bands at 264 k-points) to 20 s (bands at 320 k-points) on 16 vCPUs, summing to 60 s.", "BoltzTraP2, band interpolation and Boltzmann transport (12 atoms, 3 bands, 583 irreducible k-points): 6 s on 4 vCPUs (AMD EPYC).", "Together these used 19 vCPU-minutes."]}}